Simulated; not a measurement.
{"formula": "Pb4ZrSb3O13", "space_group": "R3m", "property": "orbital make-up of the electronic states", "method": {"name": "r²SCAN, with Löwdin's projections of the states", "program": "our DFT code", "known_error": "In our tests on 61 crystals, our DFT code and VASP agreed within 0.05 eV on a centre and 1 point on a share nine times in ten, but another choice of orbitals often changes a share by 10 to 60% of itself, and typically moves a centre by 0.1 eV, or by 0.3 for an early metal's d and 0.7 for a metal's p."}, "notes": ["Our DFT code projects the states on free atoms' orbitals, made orthogonal by Löwdin's method, and our own script averages over energy, so counts and shares are approximate.", "A shell's centre is the mean energy of the middle 80% of its filled states, over all its element's atoms, and its marks are the means around their 10% and 90% points. Its count includes its share of the bonds, so a formally empty shell has one too.", "What a shell has below the lowest energy that is counted, as in the 2s bands of N, O and F, is left out, so its count can be short.", "Energies are from the Fermi level, and states are counted down to −12 eV, or −17 for Pb 6s and Sb 5s. A shell may have gaps between its marks, so its centre is a mean and needn't be a level. Weight in a distant band can pull a mark far out, and the centre too.", "Densities of states are of both spins, and are converged to about 5%, except beside narrow peaks and in dips. Those at the Fermi level are averaged over about 0.1 eV, so beside a steep edge they take in its tail.", "The rest of the states lies in shells that aren't named, such as most elements' outer s, or in no orbital, as between the atoms. Most metals' empty p shells aren't projected on, so their neighbours' counts and shares take in part of that weight.", "These states are calculated without spin–orbit coupling, which would split Pb 6p and Sb 5p."], "values": {"filled_shells": {"Pb 6s": {"electrons_per_atom": 1.8, "centre_eV": -8.47, "lower_mark_eV": -10.5, "upper_mark_eV": -3.6}, "Pb 6p": {"electrons_per_atom": 1.0, "centre_eV": -5.71, "lower_mark_eV": -8.3, "upper_mark_eV": -2.0}, "Zr 4d": {"electrons_per_atom": 1.7, "centre_eV": -6.44, "lower_mark_eV": -8.8, "upper_mark_eV": -4.1}, "Sb 5s": {"electrons_per_atom": 0.7, "centre_eV": -11.27, "lower_mark_eV": -12.5, "upper_mark_eV": -5.6}, "Sb 5p": {"electrons_per_atom": 1.1, "centre_eV": -8.05, "lower_mark_eV": -9.6, "upper_mark_eV": -6.1}, "O 2p": {"electrons_per_atom": 4.9, "centre_eV": -5.65, "lower_mark_eV": -8.7, "upper_mark_eV": -4.0}}, "states_at_the_fermi_level_per_eV_per_atom": 0.13, "mean_states_per_eV_per_atom_in_ranges_from_the_fermi_level": {"−1.5 to 0 eV": 0.032, "−0.3 to 0 eV": 0.092, "0 to 0.3 eV": 0.2, "0 to 1.5 eV": 0.2}, "shares_at_the_fermi_level_percent": {"Pb 6p": 32, "O 2p": 22, "Sb 5s": 19, "Zr 4d": 7, "Pb 6s": 5, "Sb 5p": 2, "the rest": 13}, "states_at_the_fermi_level_per_eV_per_atom_of_its_element": {"Pb 6s": 0.035, "Pb 6p": 0.23, "Zr 4d": 0.19, "Sb 5s": 0.18, "Sb 5p": 0.016, "O 2p": 0.049}}, "structure": {"cell": {"a": 7.532, "c": 18.566}, "sites": [["Pb", "3a", 0, 0, 0], ["Pb", "9b", 0.1657, 0.8343, 0.8354], ["Zr", "3a", 0, 0, 0.5017], ["Sb", "9b", 0.1665, 0.8335, 0.3353], ["O", "3a", 0, 0, 0.1256], ["O", "9b", 0.1302, 0.8698, 0.6896], ["O", "9b", 0.1333, 0.8667, 0.4393], ["O", "9b", 0.1987, 0.8013, 0.2309], ["O", "9b", 0.2042, 0.7958, 0.9818]], "relaxed_in": "r²SCAN", "starting_structure": "a guess, made by putting other elements into another crystal's structure, and relaxing or resizing it with learned potentials"}, "ground_state": {"method": "r²SCAN", "program": "our DFT code", "energy_above_hull_meV_per_atom": 17, "magnetic_order": "none"}, "notes_on_the_results": {"notes": ["Within 1.5 eV of the Fermi level the density of states, per eV and atom and averaged over about 0.1 eV, is highest (0.42) at +1.35 eV. Unaveraged, it is under 0.002, as in a gap or a very light band, from about −3.39 to −1.24 eV.", "The remaining notes are on the crystal's structure and ground state.", "The ground state's Fermi level lies about 1.3 eV above a gap of about 2.1 eV, with 1 electron between them for every 21 atoms."]}, "run_times": {"this_property": ["Our DFT code, r²SCAN single point with density of states (21 atoms, 6×6×6 k-mesh, 11×11×11 k-mesh for the density of states): 99 s on 16 vCPUs (Intel Xeon)."]}}